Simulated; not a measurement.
{"material": "P-42₁m BaS₃(101) on Cmc2₁ Cs₂S₃(110)", "family": "junctions of semiconductors and insulators", "design": {"substrate": "Cs2S3", "film": "BaS3", "fit": 1}, "method": "One abrupt interface between two stoichiometric slabs in vacuum, at 0 K, with the film strained to the substrate. Indices are on the axes of each space group's standard setting. Each crystal was relaxed beforehand in r²SCAN+rVV10 in VASP. The learned potential PET-MAD ranked its faces and endings, and with D3 chose the arrangement, and but for magnetic metals and some other magnets set the film's thinning and inner displacements and each slab's far face, which DFT holds as they are. r²SCAN+rVV10 in our DFT code (PAW, 480 eV, dipole correction) relaxed up to 6 Å on each side of the interface, and the same atoms of each slab alone, for up to three pairs of endings. The values are those of the pair with the highest work of separation less the cost of its two cuts, which is the potential's less what the bare slabs gain in DFT. Band edges are those of the unstrained bulk crystals in HSE06, plus any spin–orbit shift from r²SCAN in VASP, lined up by the atoms' potentials in each slab's middle, and followed to the interface along any field there.", "check_against_measurements": {"summary": "The valence offsets were compared with published measurements on 103 pairs, whatever face was measured, and the conduction offsets on 40, many of them derived from measured gaps. They were 0.91 and 0.93 eV off (root mean square). Half of the valence offsets were within 0.38 eV, but 19 missed by over 1 eV, and the worst by 3.9 eV. Sorted afterwards, those with a face that is said to be made neutral by a partly filled plane, or with a warning of a field, did no better than predicting no change, and those with a gap of over 6 eV were about 1.2 eV off. The work and the dipole are unchecked. About a fifth of the library was added after this comparison: most of its magnets, ordered alloys and semimetals, every crystal of over 24 atoms, and those with Pr, Nd or a noble gas.", "properties": {"valence offset": {"bar": "missed, with a mean error in a change of 0.92 eV, against a bar of 0.35 and 1.76 for predicting no change", "least_change_taken_as_resolved": "0.95 eV"}, "conduction offset": {"bar": "missed, with a mean error in a change of 0.70 eV, against a bar of 0.35 and 1.42 for predicting no change", "least_change_taken_as_resolved": "0.95 eV"}}}, "warnings": ["Nothing tests how far the two crystals would react in time, or whether this interface could be grown. Other faces, endings or oxygen contents can give very different values."], "substrate": {"formula": "Cs2S3", "space_group": "Cmc2_1", "lattice_lengths_A": [7.67, 10.953, 7.985], "face": "(110)", "cells_in_the_ending": 1, "outer_planes_before_relaxing": "CsS, S at 1.4 Å, Cs at 2.1 Å, S at 2.4 Å", "on_the_relaxed_bare_face": "each element's outermost atom lies at a depth of 0.0 Å for Cs and 0.0 Å for S", "hse06_gap_eV": 2.42, "r2scan_rvv10_gap_without_spin_orbit_coupling_eV": 1.62, "spin_orbit_coupling_included": true, "bare_ionisation_energy_eV": 3.87, "bare_electron_affinity_eV": 1.46}, "film": {"formula": "BaS3", "space_group": "P-42_1m", "lattice_lengths_A": [6.869, 6.869, 4.164], "face": "(101)", "cells_in_the_ending": 1, "outer_planes_before_relaxing": "S, Ba at 0.6 Å, S₂ at 1.3 Å, S₂ at 1.6 Å", "on_the_relaxed_bare_face": "each element's outermost atom lies at a depth of 0.0 Å for S and 0.8 Å for Ba", "note": "The lattice lengths are the unstrained crystal's, and the bare levels the strained film's.", "hse06_gap_eV": 2.45, "r2scan_rvv10_gap_without_spin_orbit_coupling_eV": 1.77, "spin_orbit_coupling_included": true, "bare_ionisation_energy_eV": 5.05, "bare_electron_affinity_eV": 2.6}, "fit": "1 cell of BaS₃(101) on 1 of Cs₂S₃(110), with [010] along [1-10], in 53.4 Å² and 78 atoms; the film is strained by −0.6% and −2.7% in the plane and +1.5% along its normal", "values": {"valence_offset_eV": -1.04, "conduction_offset_eV": -1.01, "work_of_separation_J_per_m2": 0.52, "shortest_distance_across_A": 3.06, "interface_dipole_eV": 0.14, "alignment": "staggered (type II), with the lower conduction edge in BaS₃ and the higher valence edge in Cs₂S₃"}, "standard_errors": {}, "definitions": {"valence_offset_eV": "The film's valence edge less the substrate's.", "conduction_offset_eV": "The film's conduction edge less the substrate's.", "work_of_separation_J_per_m2": "The energy to part the interface into two relaxed slabs, with the film still strained.", "shortest_distance_across_A": "The shortest distance between an atom of the substrate and one of the film.", "interface_dipole_eV": "How far joining raises the film's levels against the substrate's, from where a common vacuum level puts them."}, "search": ["the learned potential PET-MAD, with D3's dispersion, relaxed 32 placings, and has a work of separation of 0.55 J/m² for this one", "Cs₂S₃ ends, before relaxing and in one cell of its face, in CsS, S at 1.4 Å, Cs at 2.1 Å, S at 2.4 Å", "BaS₃ ends, before relaxing and in one cell of its face, in S, Ba at 0.6 Å, S₂ at 1.3 Å, S₂ at 1.6 Å"], "other_endings": [], "bonding": "shortest distance across 3.06 Å (Ba–S, the film's atom first); contacts within 1.17 times their covalent radii and 0.7 Å of both atoms' shortest: Ba–S 1.9 per nm² at 3.06 Å, S–Cs 9.4 per nm² at 3.62–3.84 Å", "structure": {"cell_A": [[6.686, 0.0, 0.0], [0.0, 7.985, 0.0], [0.0, 0.0, 53.76]], "symbols": "Cs S S Cs S S Cs S S Cs Cs S S Cs S S Cs S S Cs Cs S S Cs S S Cs S S Cs S Ba S S S S Ba S S Ba S S S S Ba S S Ba S S S S Ba S S Ba S S S S Ba S S Ba S S S S Ba S S Ba S S S S Ba S", "substrate_atoms": 30, "positions_from_the_learned_potential_A": [[0.33, 7.78, 6.57], [3.65, 6.79, 6.61], [2.5, 5.6, 7.86], [3.46, 1.89, 8.43], [0.12, 2.61, 8.82], [1.97, 6.73, 9.54], [5.32, 5.74, 9.69], [6.19, 1.47, 10.45], [4.85, 2.65, 11.55], [1.51, 3.95, 11.85], [2.72, 7.94, 12.7], [6.06, 6.64, 12.99], [4.73, 5.49, 14.11], [5.69, 1.72, 14.77], [2.37, 2.65, 15.09], [4.14, 6.64, 15.74], [0.82, 5.72, 16.05], [1.78, 1.49, 16.72], [0.45, 2.65, 17.83], [3.79, 3.95, 18.13], [5.01, 7.94, 18.98], [1.69, 6.64, 19.3], [0.32, 5.47, 20.36], [1.21, 1.72, 21.13], [4.59, 2.74, 21.26], [6.33, 6.61, 21.95], [2.99, 5.86, 22.55], [4.12, 1.51, 22.86], [2.82, 2.61, 24.06], [6.14, 3.91, 24.37], [0.75, 3.72, 47.19], [6.27, 0.97, 46.33], [5.13, 5.92, 45.89], [2.98, 0.57, 45.81], [6.33, 4.26, 45.53], [1.74, 6.94, 45.54], [2.87, 4.04, 44.8], [4.1, 1.11, 44.15], [0.8, 1.74, 43.48], [6.25, 6.81, 42.94], [5.05, 3.89, 42.22], [2.92, 6.44, 42.18], [6.25, 2.24, 41.89], [1.73, 4.77, 41.87], [2.91, 1.82, 41.13], [4.12, 6.93, 40.57], [0.78, 7.6, 39.89], [6.25, 4.72, 39.33], [5.06, 1.77, 38.59], [2.91, 4.3, 38.56], [6.26, 0.1, 38.28], [1.73, 2.62, 38.25], [2.91, 7.66, 37.52], [4.12, 4.79, 36.96], [0.78, 5.45, 36.28], [6.25, 2.57, 35.71], [5.06, 7.61, 34.98], [2.91, 2.16, 34.94], [6.26, 5.94, 34.67], [1.73, 0.48, 34.64], [2.91, 5.52, 33.9], [4.12, 2.64, 33.34], [0.78, 3.31, 32.66], [6.25, 0.43, 32.1], [5.04, 5.44, 31.35], [2.91, 0.0, 31.34], [6.26, 3.78, 31.04], [1.7, 6.33, 31.0], [2.89, 3.39, 30.28], [4.15, 0.5, 29.75], [0.77, 1.14, 29.05], [6.21, 6.21, 28.5], [5.07, 3.3, 27.72], [3.02, 5.95, 27.62], [6.29, 1.66, 27.42], [1.75, 4.34, 27.28], [2.95, 1.24, 26.84], [4.17, 6.47, 25.96]], "relaxed_positions_A": [[0.33, 7.78, 6.57], [3.65, 6.79, 6.61], [2.5, 5.6, 7.86], [3.46, 1.89, 8.43], [0.12, 2.61, 8.82], [1.97, 6.73, 9.54], [5.32, 5.74, 9.69], [6.19, 1.47, 10.45], [4.85, 2.65, 11.55], [1.51, 3.95, 11.85], [2.72, 7.94, 12.7], [6.06, 6.64, 12.99], [4.73, 5.49, 14.11], [5.69, 1.72, 14.77], [2.37, 2.65, 15.09], [4.14, 6.64, 15.74], [0.82, 5.72, 16.05], [1.78, 1.49, 16.72], [0.45, 2.65, 17.83], [3.79, 3.95, 18.13], [5.01, 7.94, 18.98], [1.69, 6.62, 19.34], [0.31, 5.48, 20.43], [1.22, 1.72, 21.08], [4.6, 2.73, 21.28], [6.32, 6.67, 22.01], [3.0, 5.86, 22.53], [4.09, 1.49, 22.86], [2.79, 2.62, 24.06], [6.14, 3.89, 24.3], [0.77, 3.72, 47.16], [6.29, 0.97, 46.3], [5.14, 5.92, 45.86], [2.99, 0.56, 45.79], [6.35, 4.26, 45.51], [1.75, 6.94, 45.51], [2.89, 4.04, 44.78], [4.12, 1.1, 44.13], [0.81, 1.73, 43.45], [6.26, 6.81, 42.91], [5.06, 3.88, 42.19], [2.93, 6.43, 42.16], [6.27, 2.23, 41.86], [1.74, 4.76, 41.84], [2.93, 1.82, 41.11], [4.14, 6.93, 40.54], [0.79, 7.59, 39.86], [6.27, 4.71, 39.3], [5.07, 1.76, 38.56], [2.92, 4.3, 38.53], [6.27, 0.1, 38.26], [1.74, 2.62, 38.23], [2.93, 7.66, 37.49], [4.14, 4.78, 36.93], [0.79, 5.44, 36.25], [6.27, 2.57, 35.69], [5.07, 7.6, 34.95], [2.92, 2.15, 34.92], [6.27, 5.94, 34.65], [1.74, 0.47, 34.61], [2.93, 5.51, 33.88], [4.14, 2.63, 33.32], [0.79, 3.3, 32.64], [6.27, 0.42, 32.07], [5.06, 5.43, 31.32], [2.92, 0.01, 31.34], [6.28, 3.77, 31.02], [1.72, 6.34, 30.99], [2.9, 3.39, 30.25], [4.15, 0.5, 29.75], [0.79, 1.15, 29.04], [6.22, 6.22, 28.46], [5.08, 3.3, 27.71], [3.02, 5.95, 27.64], [6.3, 1.66, 27.41], [1.75, 4.34, 27.29], [2.95, 1.25, 26.79], [4.17, 6.46, 25.98]], "largest_force_eV_per_A": 0.057}, "run_times": ["structure search with the learned potential PET-MAD and D3 (78 atoms): 180 s on 16 vCPUs (AMD EPYC).", "r²SCAN+rVV10 potentials and edges of a bulk crystal in our DFT code, 2 runs (8 to 10 atoms): 7 to 10 s each on 16 vCPUs (AMD EPYC, Intel Xeon).", "HSE06 band edges of a bulk crystal in our DFT code, 2 runs (8 to 10 atoms): 14 to 15 s each on 16 vCPUs (AMD EPYC, Intel Xeon).", "r²SCAN+rVV10 relaxation of a slab in our DFT code, 3 runs (30 to 78 atoms): 24 to 107 s each on 16 vCPUs (AMD EPYC, Intel Xeon).", "r²SCAN+rVV10 single point of a slab in our DFT code, 3 runs (30 to 78 atoms): 16 to 120 s each on 16 vCPUs (AMD EPYC, Intel Xeon)."]}